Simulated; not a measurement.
{"series": "Thermal ALD on hexagonal MoSi₂(10-11) with SiH3CH3", "what_changes": "the metal's precursor", "about": "These values are gathered from the members' own records, and the series may have further members that aren't given here. A pair of members is compared in the methods that have both. The methods disagree on it if two put it in opposite orders, each by more than any stated margin, and it's otherwise too close to tell if one is within that margin. Signs are counted likewise. A percentage is null where the mean size is within the margin. Agreement between methods doesn't show that they're right.", "quantities": [{"quantity": "the lowest temperature at which the film grows, limited or not, in K", "methods_and_checks": ["Our own mean-field simulations of thermal ALD on one face of the film, every 25 °C from 50 to 650 °C, with rate constants from plane-wave DFT: rev-vdW-DF2's structures and vibrations, and each functional's single points. The model has only the film's own surface and buries free carbon only where a quantity says so, so it can miss the decomposition that ends a real window. It assumes that by-products never return, so that an uphill cycle can run, that a dose of Si or B limits itself, and that just one layer of a compound film can react in a cycle, and mixes freely. It also assumes that H and a co-reactant's own species don't crowd the precursor's, though in DFT's layers they do. Many windows rest on that, so a note gives rev-vdW-DF2's value with shared crowding where it differs. Each cycle has its own list of steps, whose choice can change a carbon-bearing precursor's growth hundreds of times, and decide whether there is any. A full layer can jam, since a step's products need their whole size in it, which can give a false lack of growth. Growth can be very sensitive to those sizes: making one residue 7% smaller cut one cycle's a hundredfold, and giving fragments that differ only in H their own sizes, in place of one, moved some onsets by over 200 K, in several functionals alike. Growth counts as the film's where it's near its composition, the precursor doesn't go on depositing with its residues, and no one foreign solid stays favoured, with over one atom a nm² of its foreign elements on the face, through all the doses (in unlimited growth, the precursor's) of the last cycle, or of most of the last ones where they swing. One usually is after some dose, so a real film may be impure. Growth doesn't count as self-limited where a longer dose of the precursor, or of a co-reactant with Al or Zn, was found to raise the deposit steeply, to several layers. All four functionals put every checked deposition from a halide, a carbonyl or RuO4 too far uphill, by about half of its enthalpy's mean size, so a lack of growth, or etching, may be false even where they agree. This model missed our pass mark against published processes (70% of each outcome right, and temperatures within 50 K, better than guessing their median and 75% in order). So did an earlier version, whose cases guided its changes. It ran at its own doses, on flat faces, and is fitted to no case, but wasn't built blind to any. Growth counted, self-limited or not, at any temperature that the paper tried, unless one foreign solid stayed favoured. The figures are rev-vdW-DF2's. Its new cases are too few for a pass. Of 6 processes that grew the metal, it grew it in 3, but all of those are just old cases with one more dose. In 6 that grew an oxide or a nitride, it grew no metal, but nothing else either. For 7 precursors, its temperatures of decomposition were a mean 219 K from the published ones (42% of the absolute temperature; +162 K with its sign), or 120 K (23%; +40 K) if their carbon can become graphite, against 85 K for guessing their median. Many of the published ones are only upper bounds, and one is disputed. On the old cases, which are no test of the changes, it grew the metal in 19 of the 24 that did (RPBE in 4, and rev-vdW-DF2 in 2 if every adsorbate crowds every other), and wrongly in 3 of the 11 that didn't. It was off by 78 K (16%; +58 K) in 18 lowest reported temperatures of growth, against 47 K for guessing, and by 267 K (50%; +255 K) in 8 of decomposition, or 126 K (24%; +37 K) with graphite, against 86 K. Temperatures outside 50 to 650 °C count as those ends, and without graphite 9 of the 15 precursors didn't decompose below 650 °C. Most of the processes that grew the metal burn the ligands of Ru, Rh or Ir, and none confirms the model's growth from a chloride, or of a silicide or an aluminide. The model also missed our pass mark on published processes for Co, Cu, Ni, Pt, W and four nitrides, with no silicide or aluminide among them. They were listed beforehand, but the model was then changed after runs on closely related cycles, and a few weren't calculated. In rev-vdW-DF2 it grew the metal in 13 of 15 that did (7 if every adsorbate crowds every other, and 4 in RPBE), though two of those were only a Cu precursor's own decomposition. The count stayed at 13 until more of nitrogen's steps were added, which made it 14, but that came after these results had been seen, so the gain is no test. It grew the metal in just 2 of 12 more that had been set aside as poorer tests. It grew a conducting nitride in 2 of 10 that did, and only from 450 °C. Of 28 that gave an oxide, another nitride or nothing, it wrongly grew the conductor in 11 (4 with that crowding), and nothing in 14. With O₂ or O₃ as the only co-reactant, all 12 processes of Co, Cu, Ni and W really gave oxides, but it gave the metal in 7. It was off by a mean 122 K (23% of the absolute temperature; +89 K with its sign) in 11 lowest reported temperatures of growth, most of all on the nitrides, against 79 K for guessing their median. In 11 temperatures of decomposition, many only bounds and none on Cu or Ni, it was off by 264 K (51%; +264 K), or 135 K (26%; +84 K) with graphite, against 66 K. Those figures count as 650 °C the 2 that didn't grow below that, and the 7 that didn't decompose (1 with graphite)."], "members": [{"member": "Mo((CH3)3CN)2(N(CH3)2)2", "note": "None up to 923 K in rev-vdW-DF2, r²SCAN+rVV10, optB88-vdW and RPBE. How much of it would form wasn't calculated. Any metal from the precursor by itself grows at this compound face's rates, though it would soon cover the face, so such growth may be false. The precursor's carbon has no sink in the model's main runs, so any that stays shuts the face, and limits the growth by assumption. A lack of deposition by the precursor alone, or a window's upper end, is therefore no sign that it's stable. In the other limit, if its carbon can also become graphite with no barrier, which may be too easy, the precursor alone first goes on depositing at 550 °C in rev-vdW-DF2. Near or below the simulated amounts of N*, DFT's layers rebuild the face or react, so their saturation is unsure, and a real face may go on reacting."}, {"member": "Mo(C6H6)2", "note": "None up to 923 K in rev-vdW-DF2, r²SCAN+rVV10, optB88-vdW and RPBE. How much of it would form wasn't calculated. The precursor's carbon has no sink in the model's main runs, so any that stays shuts the face, and limits the growth by assumption. A lack of deposition by the precursor alone, or a window's upper end, is therefore no sign that it's stable. In the other limit, if its carbon can also become graphite with no barrier, which may be too easy, the precursor alone first goes on depositing at 525 °C in rev-vdW-DF2."}, {"member": "Mo(CO)6", "note": "None up to 923 K in rev-vdW-DF2, r²SCAN+rVV10, optB88-vdW and RPBE. The precursor's carbon has no sink in the model's main runs, so any that stays shuts the face, and limits the growth by assumption. A lack of deposition by the precursor alone, or a window's upper end, is therefore no sign that it's stable. In the other limit, if its carbon can also become graphite with no barrier, which may be too easy, the precursor alone still stops up to 650 °C in rev-vdW-DF2. Other residues, or fragments that don't reach bare C, can still shut the face, so that is no sign of stability either."}, {"member": "Mo(N(CH3)2)4", "note": "None up to 923 K in rev-vdW-DF2, r²SCAN+rVV10, optB88-vdW and RPBE. Any metal from the precursor by itself grows at this compound face's rates, though it would soon cover the face, so such growth may be false. The precursor's carbon has no sink in the model's main runs, so any that stays shuts the face, and limits the growth by assumption. A lack of deposition by the precursor alone, or a window's upper end, is therefore no sign that it's stable. In the other limit, if its carbon can also become graphite with no barrier, which may be too easy, the precursor alone first goes on depositing at 50 °C in rev-vdW-DF2. Near or below the simulated amounts of N*, DFT's layers rebuild the face or react, so their saturation is unsure, and a real face may go on reacting."}, {"member": "Mo(PF3)6", "note": "None up to 923 K in rev-vdW-DF2, r²SCAN+rVV10, optB88-vdW and RPBE."}, {"member": "MoBr4", "note": "None up to 923 K in RPBE. How much of it would form wasn't calculated. At 325 °C rev-vdW-DF2 favours solid MoBr2 after MoBr4, by 0.11 eV an atom; and C after SiH3CH3, by 0.22 eV an atom. The model keeps such atoms on top, for another dose to remove, so a real film may be less pure, or that solid. Any metal from the precursor by itself grows at this compound face's rates, though it would soon cover the face, so such growth may be false. MoBr3 leaves as fast as its vapour pressure in the model allows at 400 °C in r²SCAN+rVV10. That rate is an upper bound, and the pressure can be several powers of ten off, so any etching, onset or end of growth there is unsure. Up to 400 °C the film is etched as MoBr3 in only some functionals (375 to 400 °C in RPBE), so that may be their error. At 375 °C that gas's vapour pressure is about 1e-4 Pa in rev-vdW-DF2, 1e-6 Pa in r²SCAN+rVV10, 1e-5 Pa in optB88-vdW and 1e7 Pa in RPBE. In rev-vdW-DF2 at 300 to 400 °C a dose converts or removes nearly all of the main solid in the one layer within reach, so with a deeper reach it might go on. Near or below the simulated amounts of Br*, DFT's layers rebuild the face or react, so their saturation is unsure, and a real face may go on reacting."}, {"member": "MoCl4", "note": "None up to 923 K in RPBE. At 350 °C rev-vdW-DF2 favours solid MoCl2 after MoCl4, by 0.08 eV an atom; and SiC after SiH3CH3, by 0.46 eV an atom. The model keeps such atoms on top, for another dose to remove, so a real film may be less pure, or that solid. In rev-vdW-DF2 at 250 to 400 °C a dose converts or removes nearly all of the main solid in the one layer within reach, so with a deeper reach it might go on. Near or below the simulated amounts of Cl*, DFT's layers rebuild the face or react, so their saturation is unsure, and a real face may go on reacting."}, {"member": "MoCl5", "note": "None up to 923 K in rev-vdW-DF2, r²SCAN+rVV10, optB88-vdW and RPBE. MoCl4 leaves as fast as its vapour pressure in the model allows at 50 °C in optB88-vdW. That rate is an upper bound, and the pressure can be several powers of ten off, so any etching, onset or end of growth there is unsure. In rev-vdW-DF2 at 200 to 400 °C a dose converts or removes nearly all of the main solid in the one layer within reach, so with a deeper reach it might go on. Near or below the simulated amounts of Cl*, DFT's layers rebuild the face or react, so their saturation is unsure, and a real face may go on reacting."}, {"member": "MoF5", "note": "None up to 923 K in RPBE. At 325 °C rev-vdW-DF2 favours solid SiC after SiH3CH3, by 0.44 eV an atom. The model keeps such atoms on top, for another dose to remove, so a real film may be less pure, or that solid. That rate is an upper bound, and the pressure can be several powers of ten off, so any etching, onset or end of growth there is unsure. At 225 °C in rev-vdW-DF2 the cycles don't settle, but swing, and their mean is given. Such swings need the model's uniform layer, and may not be real. In rev-vdW-DF2 at 200 to 400 °C a dose converts or removes nearly all of the main solid in the one layer within reach, so with a deeper reach it might go on. Near or below the simulated amounts of F*, DFT's layers rebuild the face or react, so their saturation is unsure, and a real face may go on reacting."}, {"member": "MoF6", "note": "None up to 923 K in RPBE. At 300 °C rev-vdW-DF2 favours solid SiC after SiH3CH3, by 0.41 eV an atom. The model keeps such atoms on top, for another dose to remove, so a real film may be less pure, or that solid. MoF4 leaves as fast as its vapour pressure in the model allows at 200 °C in r²SCAN+rVV10; 150 °C in optB88-vdW. That rate is an upper bound, and the pressure can be several powers of ten off, so any etching, onset or end of growth there is unsure. At 225 °C in rev-vdW-DF2; 325 °C in r²SCAN+rVV10 the cycles don't settle, but swing, and their mean is given. Such swings need the model's uniform layer, and may not be real. In rev-vdW-DF2 at 225 to 400 °C a dose converts or removes nearly all of the main solid in the one layer within reach, so with a deeper reach it might go on. Near or below the simulated amounts of F*, DFT's layers rebuild the face or react, so their saturation is unsure, and a real face may go on reacting."}, {"member": "MoH2Cp2", "note": "None up to 923 K in rev-vdW-DF2, r²SCAN+rVV10, optB88-vdW and RPBE. How much of it would form wasn't calculated. Any metal from the precursor by itself grows at this compound face's rates, though it would soon cover the face, so such growth may be false. The precursor's carbon has no sink in the model's main runs, so any that stays shuts the face, and limits the growth by assumption. A lack of deposition by the precursor alone, or a window's upper end, is therefore no sign that it's stable. In the other limit, if its carbon can also become graphite with no barrier, which may be too easy, the precursor alone first goes on depositing at 450 °C in rev-vdW-DF2. Near or below the simulated amounts of Mo(Cp)*, DFT's layers rebuild the face or react, so their saturation is unsure, and a real face may go on reacting."}, {"member": "MoI4", "note": "None up to 923 K in rev-vdW-DF2, r²SCAN+rVV10, optB88-vdW and RPBE. Any metal from the precursor by itself grows at this compound face's rates, though it would soon cover the face, so such growth may be false. MoI3 leaves as fast as its vapour pressure in the model allows at 425 °C in r²SCAN+rVV10. That rate is an upper bound, and the pressure can be several powers of ten off, so any etching, onset or end of growth there is unsure. In rev-vdW-DF2 MoI4's dose is over 10,000 times its vapour pressure at 50 to 75 °C, so it would probably just condense there. The model doesn't let it, so any growth there may be false. Near or below the simulated amounts of I*, DFT's layers rebuild the face or react, so their saturation is unsure, and a real face may go on reacting."}, {"member": "MoO2Br2", "note": "None up to 923 K in r²SCAN+rVV10, optB88-vdW and RPBE. With shared crowding, none. How much of it would form wasn't calculated. MoOBr3 or SiO leaves as fast as its vapour pressure in the model allows at 550 to 650 °C in rev-vdW-DF2; 75 and 550 to 650 °C in optB88-vdW. That rate is an upper bound, and the pressure can be several powers of ten off, so any etching, onset or end of growth there is unsure. Near or below the simulated amounts of O*, DFT's layers rebuild the face or react, so their saturation is unsure, and a real face may go on reacting.", "rev-vdW-DF2": 923.0}, {"member": "MoO2Cl2", "note": "None up to 923 K in r²SCAN+rVV10, optB88-vdW and RPBE. With shared crowding, none. How much of it would form wasn't calculated. SiO leaves as fast as its vapour pressure in the model allows at 550 to 650 °C in rev-vdW-DF2; 550 to 650 °C in optB88-vdW. That rate is an upper bound, and the pressure can be several powers of ten off, so any etching, onset or end of growth there is unsure. Near or below the simulated amounts of O*, DFT's layers rebuild the face or react, so their saturation is unsure, and a real face may go on reacting.", "rev-vdW-DF2": 923.0}, {"member": "MoOCl4", "note": "None up to 923 K in rev-vdW-DF2 and RPBE. SiO leaves as fast as its vapour pressure in the model allows at 550 to 650 °C in rev-vdW-DF2; 550 to 650 °C in optB88-vdW. That rate is an upper bound, and the pressure can be several powers of ten off, so any etching, onset or end of growth there is unsure. Up to 400 °C the film is etched as MoOCl3 in only some functionals (400 °C in rev-vdW-DF2; 150 to 400 °C in RPBE), so that may be their error. In rev-vdW-DF2 at 175 to 325 °C a dose converts or removes nearly all of the main solid in the one layer within reach, so with a deeper reach it might go on. Near or below the simulated amounts of Cl* and O*, DFT's layers rebuild the face or react, so their saturation is unsure, and a real face may go on reacting."}]}, {"quantity": "the lowest temperature at which the precursor by itself goes on depositing its metal, or a carbide, nitride, oxide or phosphide of it, in K", "methods_and_checks": ["Our own mean-field simulations of thermal ALD on one face of the film, every 25 °C from 50 to 650 °C, with rate constants from plane-wave DFT: rev-vdW-DF2's structures and vibrations, and each functional's single points. The model has only the film's own surface and buries free carbon only where a quantity says so, so it can miss the decomposition that ends a real window. It assumes that by-products never return, so that an uphill cycle can run, that a dose of Si or B limits itself, and that just one layer of a compound film can react in a cycle, and mixes freely. It also assumes that H and a co-reactant's own species don't crowd the precursor's, though in DFT's layers they do. Many windows rest on that, so a note gives rev-vdW-DF2's value with shared crowding where it differs. Each cycle has its own list of steps, whose choice can change a carbon-bearing precursor's growth hundreds of times, and decide whether there is any. A full layer can jam, since a step's products need their whole size in it, which can give a false lack of growth. Growth can be very sensitive to those sizes: making one residue 7% smaller cut one cycle's a hundredfold, and giving fragments that differ only in H their own sizes, in place of one, moved some onsets by over 200 K, in several functionals alike. Growth counts as the film's where it's near its composition, the precursor doesn't go on depositing with its residues, and no one foreign solid stays favoured, with over one atom a nm² of its foreign elements on the face, through all the doses (in unlimited growth, the precursor's) of the last cycle, or of most of the last ones where they swing. One usually is after some dose, so a real film may be impure. Growth doesn't count as self-limited where a longer dose of the precursor, or of a co-reactant with Al or Zn, was found to raise the deposit steeply, to several layers. All four functionals put every checked deposition from a halide, a carbonyl or RuO4 too far uphill, by about half of its enthalpy's mean size, so a lack of growth, or etching, may be false even where they agree. This model missed our pass mark against published processes (70% of each outcome right, and temperatures within 50 K, better than guessing their median and 75% in order). So did an earlier version, whose cases guided its changes. It ran at its own doses, on flat faces, and is fitted to no case, but wasn't built blind to any. Growth counted, self-limited or not, at any temperature that the paper tried, unless one foreign solid stayed favoured. The figures are rev-vdW-DF2's. Its new cases are too few for a pass. Of 6 processes that grew the metal, it grew it in 3, but all of those are just old cases with one more dose. In 6 that grew an oxide or a nitride, it grew no metal, but nothing else either. For 7 precursors, its temperatures of decomposition were a mean 219 K from the published ones (42% of the absolute temperature; +162 K with its sign), or 120 K (23%; +40 K) if their carbon can become graphite, against 85 K for guessing their median. Many of the published ones are only upper bounds, and one is disputed. On the old cases, which are no test of the changes, it grew the metal in 19 of the 24 that did (RPBE in 4, and rev-vdW-DF2 in 2 if every adsorbate crowds every other), and wrongly in 3 of the 11 that didn't. It was off by 78 K (16%; +58 K) in 18 lowest reported temperatures of growth, against 47 K for guessing, and by 267 K (50%; +255 K) in 8 of decomposition, or 126 K (24%; +37 K) with graphite, against 86 K. Temperatures outside 50 to 650 °C count as those ends, and without graphite 9 of the 15 precursors didn't decompose below 650 °C. Most of the processes that grew the metal burn the ligands of Ru, Rh or Ir, and none confirms the model's growth from a chloride, or of a silicide or an aluminide. The model also missed our pass mark on published processes for Co, Cu, Ni, Pt, W and four nitrides, with no silicide or aluminide among them. They were listed beforehand, but the model was then changed after runs on closely related cycles, and a few weren't calculated. In rev-vdW-DF2 it grew the metal in 13 of 15 that did (7 if every adsorbate crowds every other, and 4 in RPBE), though two of those were only a Cu precursor's own decomposition. The count stayed at 13 until more of nitrogen's steps were added, which made it 14, but that came after these results had been seen, so the gain is no test. It grew the metal in just 2 of 12 more that had been set aside as poorer tests. It grew a conducting nitride in 2 of 10 that did, and only from 450 °C. Of 28 that gave an oxide, another nitride or nothing, it wrongly grew the conductor in 11 (4 with that crowding), and nothing in 14. With O₂ or O₃ as the only co-reactant, all 12 processes of Co, Cu, Ni and W really gave oxides, but it gave the metal in 7. It was off by a mean 122 K (23% of the absolute temperature; +89 K with its sign) in 11 lowest reported temperatures of growth, most of all on the nitrides, against 79 K for guessing their median. In 11 temperatures of decomposition, many only bounds and none on Cu or Ni, it was off by 264 K (51%; +264 K), or 135 K (26%; +84 K) with graphite, against 66 K. Those figures count as 650 °C the 2 that didn't grow below that, and the 7 that didn't decompose (1 with graphite)."], "members": [{"member": "Mo((CH3)3CN)2(N(CH3)2)2", "note": "No temperature can be given in RPBE. Any metal from the precursor by itself grows at this compound face's rates, though it would soon cover the face, so such growth may be false. The precursor's carbon has no sink in the model's main runs, so any that stays shuts the face, and limits the growth by assumption. A lack of deposition by the precursor alone, or a window's upper end, is therefore no sign that it's stable. In the other limit, if its carbon can also become graphite with no barrier, which may be too easy, the precursor alone first goes on depositing at 550 °C in rev-vdW-DF2. Near or below the simulated amounts of N*, DFT's layers rebuild the face or react, so their saturation is unsure, and a real face may go on reacting.", "r²SCAN+rVV10": 923.0}, {"member": "Mo(C6H6)2", "note": "No temperature can be given in rev-vdW-DF2, r²SCAN+rVV10, optB88-vdW and RPBE. The precursor's carbon has no sink in the model's main runs, so any that stays shuts the face, and limits the growth by assumption. A lack of deposition by the precursor alone, or a window's upper end, is therefore no sign that it's stable. In the other limit, if its carbon can also become graphite with no barrier, which may be too easy, the precursor alone first goes on depositing at 525 °C in rev-vdW-DF2."}, {"member": "Mo(CO)6", "note": "No temperature can be given in rev-vdW-DF2, r²SCAN+rVV10, optB88-vdW and RPBE. The precursor's carbon has no sink in the model's main runs, so any that stays shuts the face, and limits the growth by assumption. A lack of deposition by the precursor alone, or a window's upper end, is therefore no sign that it's stable. In the other limit, if its carbon can also become graphite with no barrier, which may be too easy, the precursor alone still stops up to 650 °C in rev-vdW-DF2. Other residues, or fragments that don't reach bare C, can still shut the face, so that is no sign of stability either."}, {"member": "Mo(N(CH3)2)4", "note": "No temperature can be given in RPBE. Perhaps lower in rev-vdW-DF2 and optB88-vdW. Any metal from the precursor by itself grows at this compound face's rates, though it would soon cover the face, so such growth may be false. The precursor's carbon has no sink in the model's main runs, so any that stays shuts the face, and limits the growth by assumption. A lack of deposition by the precursor alone, or a window's upper end, is therefore no sign that it's stable. In the other limit, if its carbon can also become graphite with no barrier, which may be too easy, the precursor alone first goes on depositing at 50 °C in rev-vdW-DF2. Near or below the simulated amounts of N*, DFT's layers rebuild the face or react, so their saturation is unsure, and a real face may go on reacting.", "rev-vdW-DF2": 323.0, "r²SCAN+rVV10": 348.0, "optB88-vdW": 323.0}, {"member": "Mo(PF3)6", "note": "None up to 923 K in rev-vdW-DF2, r²SCAN+rVV10, optB88-vdW and RPBE."}, {"member": "MoBr4", "note": "None up to 923 K in r²SCAN+rVV10 and RPBE. Any metal from the precursor by itself grows at this compound face's rates, though it would soon cover the face, so such growth may be false. MoBr3 leaves as fast as its vapour pressure in the model allows at 400 °C in r²SCAN+rVV10. That rate is an upper bound, and the pressure can be several powers of ten off, so any etching, onset or end of growth there is unsure. Near or below the simulated amounts of Br*, DFT's layers rebuild the face or react, so their saturation is unsure, and a real face may go on reacting.", "optB88-vdW": 698.0}, {"member": "MoCl4", "note": "None up to 923 K in rev-vdW-DF2, r²SCAN+rVV10, optB88-vdW and RPBE. Near or below the simulated amounts of Cl*, DFT's layers rebuild the face or react, so their saturation is unsure, and a real face may go on reacting."}, {"member": "MoCl5", "note": "None up to 923 K in rev-vdW-DF2, r²SCAN+rVV10, optB88-vdW and RPBE. Near or below the simulated amounts of Cl*, DFT's layers rebuild the face or react, so their saturation is unsure, and a real face may go on reacting."}, {"member": "MoF5", "note": "None up to 923 K in rev-vdW-DF2, r²SCAN+rVV10, optB88-vdW and RPBE. That rate is an upper bound, and the pressure can be several powers of ten off, so any etching, onset or end of growth there is unsure. Near or below the simulated amounts of F*, DFT's layers rebuild the face or react, so their saturation is unsure, and a real face may go on reacting."}, {"member": "MoF6", "note": "None up to 923 K in rev-vdW-DF2, r²SCAN+rVV10, optB88-vdW and RPBE. Near or below the simulated amounts of F*, DFT's layers rebuild the face or react, so their saturation is unsure, and a real face may go on reacting."}, {"member": "MoH2Cp2", "note": "No temperature can be given in r²SCAN+rVV10 and RPBE. Any metal from the precursor by itself grows at this compound face's rates, though it would soon cover the face, so such growth may be false. The precursor's carbon has no sink in the model's main runs, so any that stays shuts the face, and limits the growth by assumption. A lack of deposition by the precursor alone, or a window's upper end, is therefore no sign that it's stable. In the other limit, if its carbon can also become graphite with no barrier, which may be too easy, the precursor alone first goes on depositing at 450 °C in rev-vdW-DF2. Near or below the simulated amounts of Mo(Cp)*, DFT's layers rebuild the face or react, so their saturation is unsure, and a real face may go on reacting."}, {"member": "MoI4", "note": "Any metal from the precursor by itself grows at this compound face's rates, though it would soon cover the face, so such growth may be false. MoI3 leaves as fast as its vapour pressure in the model allows at 425 °C in r²SCAN+rVV10. That rate is an upper bound, and the pressure can be several powers of ten off, so any etching, onset or end of growth there is unsure. In rev-vdW-DF2 MoI4's dose is over 10,000 times its vapour pressure at 50 to 75 °C, so it would probably just condense there. The model doesn't let it, so any growth there may be false. Near or below the simulated amounts of I*, DFT's layers rebuild the face or react, so their saturation is unsure, and a real face may go on reacting.", "rev-vdW-DF2": 423.0, "r²SCAN+rVV10": 498.0, "optB88-vdW": 423.0}, {"member": "MoO2Br2", "note": "None up to 923 K in rev-vdW-DF2, r²SCAN+rVV10, optB88-vdW and RPBE. MoOBr3 or SiO leaves as fast as its vapour pressure in the model allows at 575 °C in rev-vdW-DF2; 75 °C in optB88-vdW. That rate is an upper bound, and the pressure can be several powers of ten off, so any etching, onset or end of growth there is unsure. Near or below the simulated amounts of O*, DFT's layers rebuild the face or react, so their saturation is unsure, and a real face may go on reacting."}, {"member": "MoO2Cl2", "note": "None up to 923 K in rev-vdW-DF2, r²SCAN+rVV10, optB88-vdW and RPBE. Near or below the simulated amounts of O*, DFT's layers rebuild the face or react, so their saturation is unsure, and a real face may go on reacting."}, {"member": "MoOCl4", "note": "None up to 923 K in rev-vdW-DF2, r²SCAN+rVV10, optB88-vdW and RPBE. Near or below the simulated amounts of Cl* and O*, DFT's layers rebuild the face or react, so their saturation is unsure, and a real face may go on reacting."}]}, {"quantity": "the lowest temperature at which one dose of the precursor by itself leaves a C atom a nm² in broken ligands, in K", "methods_and_checks": ["Our own mean-field simulations of thermal ALD on one face of the film, every 25 °C from 50 to 650 °C, with rate constants from plane-wave DFT: rev-vdW-DF2's structures and vibrations, and each functional's single points. The model has only the film's own surface and buries free carbon only where a quantity says so, so it can miss the decomposition that ends a real window. It assumes that by-products never return, so that an uphill cycle can run, that a dose of Si or B limits itself, and that just one layer of a compound film can react in a cycle, and mixes freely. It also assumes that H and a co-reactant's own species don't crowd the precursor's, though in DFT's layers they do. Many windows rest on that, so a note gives rev-vdW-DF2's value with shared crowding where it differs. Each cycle has its own list of steps, whose choice can change a carbon-bearing precursor's growth hundreds of times, and decide whether there is any. A full layer can jam, since a step's products need their whole size in it, which can give a false lack of growth. Growth can be very sensitive to those sizes: making one residue 7% smaller cut one cycle's a hundredfold, and giving fragments that differ only in H their own sizes, in place of one, moved some onsets by over 200 K, in several functionals alike. Growth counts as the film's where it's near its composition, the precursor doesn't go on depositing with its residues, and no one foreign solid stays favoured, with over one atom a nm² of its foreign elements on the face, through all the doses (in unlimited growth, the precursor's) of the last cycle, or of most of the last ones where they swing. One usually is after some dose, so a real film may be impure. Growth doesn't count as self-limited where a longer dose of the precursor, or of a co-reactant with Al or Zn, was found to raise the deposit steeply, to several layers. All four functionals put every checked deposition from a halide, a carbonyl or RuO4 too far uphill, by about half of its enthalpy's mean size, so a lack of growth, or etching, may be false even where they agree. This model missed our pass mark against published processes (70% of each outcome right, and temperatures within 50 K, better than guessing their median and 75% in order). So did an earlier version, whose cases guided its changes. It ran at its own doses, on flat faces, and is fitted to no case, but wasn't built blind to any. Growth counted, self-limited or not, at any temperature that the paper tried, unless one foreign solid stayed favoured. The figures are rev-vdW-DF2's. Its new cases are too few for a pass. Of 6 processes that grew the metal, it grew it in 3, but all of those are just old cases with one more dose. In 6 that grew an oxide or a nitride, it grew no metal, but nothing else either. For 7 precursors, its temperatures of decomposition were a mean 219 K from the published ones (42% of the absolute temperature; +162 K with its sign), or 120 K (23%; +40 K) if their carbon can become graphite, against 85 K for guessing their median. Many of the published ones are only upper bounds, and one is disputed. On the old cases, which are no test of the changes, it grew the metal in 19 of the 24 that did (RPBE in 4, and rev-vdW-DF2 in 2 if every adsorbate crowds every other), and wrongly in 3 of the 11 that didn't. It was off by 78 K (16%; +58 K) in 18 lowest reported temperatures of growth, against 47 K for guessing, and by 267 K (50%; +255 K) in 8 of decomposition, or 126 K (24%; +37 K) with graphite, against 86 K. Temperatures outside 50 to 650 °C count as those ends, and without graphite 9 of the 15 precursors didn't decompose below 650 °C. Most of the processes that grew the metal burn the ligands of Ru, Rh or Ir, and none confirms the model's growth from a chloride, or of a silicide or an aluminide. The model also missed our pass mark on published processes for Co, Cu, Ni, Pt, W and four nitrides, with no silicide or aluminide among them. They were listed beforehand, but the model was then changed after runs on closely related cycles, and a few weren't calculated. In rev-vdW-DF2 it grew the metal in 13 of 15 that did (7 if every adsorbate crowds every other, and 4 in RPBE), though two of those were only a Cu precursor's own decomposition. The count stayed at 13 until more of nitrogen's steps were added, which made it 14, but that came after these results had been seen, so the gain is no test. It grew the metal in just 2 of 12 more that had been set aside as poorer tests. It grew a conducting nitride in 2 of 10 that did, and only from 450 °C. Of 28 that gave an oxide, another nitride or nothing, it wrongly grew the conductor in 11 (4 with that crowding), and nothing in 14. With O₂ or O₃ as the only co-reactant, all 12 processes of Co, Cu, Ni and W really gave oxides, but it gave the metal in 7. It was off by a mean 122 K (23% of the absolute temperature; +89 K with its sign) in 11 lowest reported temperatures of growth, most of all on the nitrides, against 79 K for guessing their median. In 11 temperatures of decomposition, many only bounds and none on Cu or Ni, it was off by 264 K (51%; +264 K), or 135 K (26%; +84 K) with graphite, against 66 K. Those figures count as 650 °C the 2 that didn't grow below that, and the 7 that didn't decompose (1 with graphite)."], "members": [{"member": "Mo((CH3)3CN)2(N(CH3)2)2", "note": "None up to 923 K in RPBE. Perhaps lower in rev-vdW-DF2, r²SCAN+rVV10 and optB88-vdW. Any metal from the precursor by itself grows at this compound face's rates, though it would soon cover the face, so such growth may be false. The precursor's carbon has no sink in the model's main runs, so any that stays shuts the face, and limits the growth by assumption. A lack of deposition by the precursor alone, or a window's upper end, is therefore no sign that it's stable. In the other limit, if its carbon can also become graphite with no barrier, which may be too easy, the precursor alone first goes on depositing at 550 °C in rev-vdW-DF2. Near or below the simulated amounts of N*, DFT's layers rebuild the face or react, so their saturation is unsure, and a real face may go on reacting.", "rev-vdW-DF2": 323.0, "r²SCAN+rVV10": 323.0, "optB88-vdW": 323.0}, {"member": "Mo(C6H6)2", "note": "None up to 923 K in RPBE. The precursor's carbon has no sink in the model's main runs, so any that stays shuts the face, and limits the growth by assumption. A lack of deposition by the precursor alone, or a window's upper end, is therefore no sign that it's stable. In the other limit, if its carbon can also become graphite with no barrier, which may be too easy, the precursor alone first goes on depositing at 525 °C in rev-vdW-DF2.", "r²SCAN+rVV10": 423.0}, {"member": "Mo(CO)6", "note": "None up to 923 K in rev-vdW-DF2, r²SCAN+rVV10, optB88-vdW and RPBE. The precursor's carbon has no sink in the model's main runs, so any that stays shuts the face, and limits the growth by assumption. A lack of deposition by the precursor alone, or a window's upper end, is therefore no sign that it's stable. In the other limit, if its carbon can also become graphite with no barrier, which may be too easy, the precursor alone still stops up to 650 °C in rev-vdW-DF2. Other residues, or fragments that don't reach bare C, can still shut the face, so that is no sign of stability either."}, {"member": "Mo(N(CH3)2)4", "note": "None up to 923 K in RPBE. Perhaps lower in rev-vdW-DF2, r²SCAN+rVV10 and optB88-vdW. With shared crowding, none. Any metal from the precursor by itself grows at this compound face's rates, though it would soon cover the face, so such growth may be false. The precursor's carbon has no sink in the model's main runs, so any that stays shuts the face, and limits the growth by assumption. A lack of deposition by the precursor alone, or a window's upper end, is therefore no sign that it's stable. In the other limit, if its carbon can also become graphite with no barrier, which may be too easy, the precursor alone first goes on depositing at 50 °C in rev-vdW-DF2. Near or below the simulated amounts of N*, DFT's layers rebuild the face or react, so their saturation is unsure, and a real face may go on reacting.", "rev-vdW-DF2": 323.0, "r²SCAN+rVV10": 323.0, "optB88-vdW": 323.0}, {"member": "MoH2Cp2", "note": "None up to 923 K in RPBE. Perhaps lower in rev-vdW-DF2, r²SCAN+rVV10 and optB88-vdW. Any metal from the precursor by itself grows at this compound face's rates, though it would soon cover the face, so such growth may be false. The precursor's carbon has no sink in the model's main runs, so any that stays shuts the face, and limits the growth by assumption. A lack of deposition by the precursor alone, or a window's upper end, is therefore no sign that it's stable. In the other limit, if its carbon can also become graphite with no barrier, which may be too easy, the precursor alone first goes on depositing at 450 °C in rev-vdW-DF2. Near or below the simulated amounts of Mo(Cp)*, DFT's layers rebuild the face or react, so their saturation is unsure, and a real face may go on reacting.", "rev-vdW-DF2": 323.0, "r²SCAN+rVV10": 323.0, "optB88-vdW": 323.0}]}, {"quantity": "the lowest temperature at which the precursor by itself goes on depositing if its carbon can also become graphite with no barrier, in K", "methods_and_checks": ["Our own mean-field simulations of thermal ALD on one face of the film, every 25 °C from 50 to 650 °C, with rate constants from plane-wave DFT: rev-vdW-DF2's structures and vibrations, and each functional's single points. The model has only the film's own surface and buries free carbon only where a quantity says so, so it can miss the decomposition that ends a real window. It assumes that by-products never return, so that an uphill cycle can run, that a dose of Si or B limits itself, and that just one layer of a compound film can react in a cycle, and mixes freely. It also assumes that H and a co-reactant's own species don't crowd the precursor's, though in DFT's layers they do. Many windows rest on that, so a note gives rev-vdW-DF2's value with shared crowding where it differs. Each cycle has its own list of steps, whose choice can change a carbon-bearing precursor's growth hundreds of times, and decide whether there is any. A full layer can jam, since a step's products need their whole size in it, which can give a false lack of growth. Growth can be very sensitive to those sizes: making one residue 7% smaller cut one cycle's a hundredfold, and giving fragments that differ only in H their own sizes, in place of one, moved some onsets by over 200 K, in several functionals alike. Growth counts as the film's where it's near its composition, the precursor doesn't go on depositing with its residues, and no one foreign solid stays favoured, with over one atom a nm² of its foreign elements on the face, through all the doses (in unlimited growth, the precursor's) of the last cycle, or of most of the last ones where they swing. One usually is after some dose, so a real film may be impure. Growth doesn't count as self-limited where a longer dose of the precursor, or of a co-reactant with Al or Zn, was found to raise the deposit steeply, to several layers. All four functionals put every checked deposition from a halide, a carbonyl or RuO4 too far uphill, by about half of its enthalpy's mean size, so a lack of growth, or etching, may be false even where they agree. This model missed our pass mark against published processes (70% of each outcome right, and temperatures within 50 K, better than guessing their median and 75% in order). So did an earlier version, whose cases guided its changes. It ran at its own doses, on flat faces, and is fitted to no case, but wasn't built blind to any. Growth counted, self-limited or not, at any temperature that the paper tried, unless one foreign solid stayed favoured. The figures are rev-vdW-DF2's. Its new cases are too few for a pass. Of 6 processes that grew the metal, it grew it in 3, but all of those are just old cases with one more dose. In 6 that grew an oxide or a nitride, it grew no metal, but nothing else either. For 7 precursors, its temperatures of decomposition were a mean 219 K from the published ones (42% of the absolute temperature; +162 K with its sign), or 120 K (23%; +40 K) if their carbon can become graphite, against 85 K for guessing their median. Many of the published ones are only upper bounds, and one is disputed. On the old cases, which are no test of the changes, it grew the metal in 19 of the 24 that did (RPBE in 4, and rev-vdW-DF2 in 2 if every adsorbate crowds every other), and wrongly in 3 of the 11 that didn't. It was off by 78 K (16%; +58 K) in 18 lowest reported temperatures of growth, against 47 K for guessing, and by 267 K (50%; +255 K) in 8 of decomposition, or 126 K (24%; +37 K) with graphite, against 86 K. Temperatures outside 50 to 650 °C count as those ends, and without graphite 9 of the 15 precursors didn't decompose below 650 °C. Most of the processes that grew the metal burn the ligands of Ru, Rh or Ir, and none confirms the model's growth from a chloride, or of a silicide or an aluminide. The model also missed our pass mark on published processes for Co, Cu, Ni, Pt, W and four nitrides, with no silicide or aluminide among them. They were listed beforehand, but the model was then changed after runs on closely related cycles, and a few weren't calculated. In rev-vdW-DF2 it grew the metal in 13 of 15 that did (7 if every adsorbate crowds every other, and 4 in RPBE), though two of those were only a Cu precursor's own decomposition. The count stayed at 13 until more of nitrogen's steps were added, which made it 14, but that came after these results had been seen, so the gain is no test. It grew the metal in just 2 of 12 more that had been set aside as poorer tests. It grew a conducting nitride in 2 of 10 that did, and only from 450 °C. Of 28 that gave an oxide, another nitride or nothing, it wrongly grew the conductor in 11 (4 with that crowding), and nothing in 14. With O₂ or O₃ as the only co-reactant, all 12 processes of Co, Cu, Ni and W really gave oxides, but it gave the metal in 7. It was off by a mean 122 K (23% of the absolute temperature; +89 K with its sign) in 11 lowest reported temperatures of growth, most of all on the nitrides, against 79 K for guessing their median. In 11 temperatures of decomposition, many only bounds and none on Cu or Ni, it was off by 264 K (51%; +264 K), or 135 K (26%; +84 K) with graphite, against 66 K. Those figures count as 650 °C the 2 that didn't grow below that, and the 7 that didn't decompose (1 with graphite)."], "members": [{"member": "Mo((CH3)3CN)2(N(CH3)2)2", "note": "No temperature can be given in RPBE. Any metal from the precursor by itself grows at this compound face's rates, though it would soon cover the face, so such growth may be false. The precursor's carbon has no sink in the model's main runs, so any that stays shuts the face, and limits the growth by assumption. A lack of deposition by the precursor alone, or a window's upper end, is therefore no sign that it's stable. In the other limit, if its carbon can also become graphite with no barrier, which may be too easy, the precursor alone first goes on depositing at 550 °C in rev-vdW-DF2. Near or below the simulated amounts of N*, DFT's layers rebuild the face or react, so their saturation is unsure, and a real face may go on reacting.", "r²SCAN+rVV10": 923.0}, {"member": "Mo(C6H6)2", "note": "No temperature can be given in RPBE. The precursor's carbon has no sink in the model's main runs, so any that stays shuts the face, and limits the growth by assumption. A lack of deposition by the precursor alone, or a window's upper end, is therefore no sign that it's stable. In the other limit, if its carbon can also become graphite with no barrier, which may be too easy, the precursor alone first goes on depositing at 525 °C in rev-vdW-DF2."}, {"member": "Mo(CO)6", "note": "No temperature can be given in rev-vdW-DF2, r²SCAN+rVV10, optB88-vdW and RPBE. The precursor's carbon has no sink in the model's main runs, so any that stays shuts the face, and limits the growth by assumption. A lack of deposition by the precursor alone, or a window's upper end, is therefore no sign that it's stable. In the other limit, if its carbon can also become graphite with no barrier, which may be too easy, the precursor alone still stops up to 650 °C in rev-vdW-DF2. Other residues, or fragments that don't reach bare C, can still shut the face, so that is no sign of stability either."}, {"member": "Mo(N(CH3)2)4", "note": "No temperature can be given in RPBE. Perhaps lower in rev-vdW-DF2 and optB88-vdW. Any metal from the precursor by itself grows at this compound face's rates, though it would soon cover the face, so such growth may be false. The precursor's carbon has no sink in the model's main runs, so any that stays shuts the face, and limits the growth by assumption. A lack of deposition by the precursor alone, or a window's upper end, is therefore no sign that it's stable. In the other limit, if its carbon can also become graphite with no barrier, which may be too easy, the precursor alone first goes on depositing at 50 °C in rev-vdW-DF2. Near or below the simulated amounts of N*, DFT's layers rebuild the face or react, so their saturation is unsure, and a real face may go on reacting.", "rev-vdW-DF2": 323.0, "r²SCAN+rVV10": 348.0, "optB88-vdW": 323.0}, {"member": "MoH2Cp2", "note": "No temperature can be given in RPBE. Any metal from the precursor by itself grows at this compound face's rates, though it would soon cover the face, so such growth may be false. The precursor's carbon has no sink in the model's main runs, so any that stays shuts the face, and limits the growth by assumption. A lack of deposition by the precursor alone, or a window's upper end, is therefore no sign that it's stable. In the other limit, if its carbon can also become graphite with no barrier, which may be too easy, the precursor alone first goes on depositing at 450 °C in rev-vdW-DF2. Near or below the simulated amounts of Mo(Cp)*, DFT's layers rebuild the face or react, so their saturation is unsure, and a real face may go on reacting.", "optB88-vdW": 698.0}]}, {"quantity": "the width of the film's window of self-limited growth up to 400 °C, in K (25 for each temperature in it)", "methods_and_checks": ["Our own mean-field simulations of thermal ALD on one face of the film, every 25 °C from 50 to 650 °C, with rate constants from plane-wave DFT: rev-vdW-DF2's structures and vibrations, and each functional's single points. The model has only the film's own surface and buries free carbon only where a quantity says so, so it can miss the decomposition that ends a real window. It assumes that by-products never return, so that an uphill cycle can run, that a dose of Si or B limits itself, and that just one layer of a compound film can react in a cycle, and mixes freely. It also assumes that H and a co-reactant's own species don't crowd the precursor's, though in DFT's layers they do. Many windows rest on that, so a note gives rev-vdW-DF2's value with shared crowding where it differs. Each cycle has its own list of steps, whose choice can change a carbon-bearing precursor's growth hundreds of times, and decide whether there is any. A full layer can jam, since a step's products need their whole size in it, which can give a false lack of growth. Growth can be very sensitive to those sizes: making one residue 7% smaller cut one cycle's a hundredfold, and giving fragments that differ only in H their own sizes, in place of one, moved some onsets by over 200 K, in several functionals alike. Growth counts as the film's where it's near its composition, the precursor doesn't go on depositing with its residues, and no one foreign solid stays favoured, with over one atom a nm² of its foreign elements on the face, through all the doses (in unlimited growth, the precursor's) of the last cycle, or of most of the last ones where they swing. One usually is after some dose, so a real film may be impure. Growth doesn't count as self-limited where a longer dose of the precursor, or of a co-reactant with Al or Zn, was found to raise the deposit steeply, to several layers. All four functionals put every checked deposition from a halide, a carbonyl or RuO4 too far uphill, by about half of its enthalpy's mean size, so a lack of growth, or etching, may be false even where they agree. This model missed our pass mark against published processes (70% of each outcome right, and temperatures within 50 K, better than guessing their median and 75% in order). So did an earlier version, whose cases guided its changes. It ran at its own doses, on flat faces, and is fitted to no case, but wasn't built blind to any. Growth counted, self-limited or not, at any temperature that the paper tried, unless one foreign solid stayed favoured. The figures are rev-vdW-DF2's. Its new cases are too few for a pass. Of 6 processes that grew the metal, it grew it in 3, but all of those are just old cases with one more dose. In 6 that grew an oxide or a nitride, it grew no metal, but nothing else either. For 7 precursors, its temperatures of decomposition were a mean 219 K from the published ones (42% of the absolute temperature; +162 K with its sign), or 120 K (23%; +40 K) if their carbon can become graphite, against 85 K for guessing their median. Many of the published ones are only upper bounds, and one is disputed. On the old cases, which are no test of the changes, it grew the metal in 19 of the 24 that did (RPBE in 4, and rev-vdW-DF2 in 2 if every adsorbate crowds every other), and wrongly in 3 of the 11 that didn't. It was off by 78 K (16%; +58 K) in 18 lowest reported temperatures of growth, against 47 K for guessing, and by 267 K (50%; +255 K) in 8 of decomposition, or 126 K (24%; +37 K) with graphite, against 86 K. Temperatures outside 50 to 650 °C count as those ends, and without graphite 9 of the 15 precursors didn't decompose below 650 °C. Most of the processes that grew the metal burn the ligands of Ru, Rh or Ir, and none confirms the model's growth from a chloride, or of a silicide or an aluminide. The model also missed our pass mark on published processes for Co, Cu, Ni, Pt, W and four nitrides, with no silicide or aluminide among them. They were listed beforehand, but the model was then changed after runs on closely related cycles, and a few weren't calculated. In rev-vdW-DF2 it grew the metal in 13 of 15 that did (7 if every adsorbate crowds every other, and 4 in RPBE), though two of those were only a Cu precursor's own decomposition. The count stayed at 13 until more of nitrogen's steps were added, which made it 14, but that came after these results had been seen, so the gain is no test. It grew the metal in just 2 of 12 more that had been set aside as poorer tests. It grew a conducting nitride in 2 of 10 that did, and only from 450 °C. Of 28 that gave an oxide, another nitride or nothing, it wrongly grew the conductor in 11 (4 with that crowding), and nothing in 14. With O₂ or O₃ as the only co-reactant, all 12 processes of Co, Cu, Ni and W really gave oxides, but it gave the metal in 7. It was off by a mean 122 K (23% of the absolute temperature; +89 K with its sign) in 11 lowest reported temperatures of growth, most of all on the nitrides, against 79 K for guessing their median. In 11 temperatures of decomposition, many only bounds and none on Cu or Ni, it was off by 264 K (51%; +264 K), or 135 K (26%; +84 K) with graphite, against 66 K. Those figures count as 650 °C the 2 that didn't grow below that, and the 7 that didn't decompose (1 with graphite)."], "members": [{"member": "Mo((CH3)3CN)2(N(CH3)2)2", "note": "Any metal from the precursor by itself grows at this compound face's rates, though it would soon cover the face, so such growth may be false. The precursor's carbon has no sink in the model's main runs, so any that stays shuts the face, and limits the growth by assumption. A lack of deposition by the precursor alone, or a window's upper end, is therefore no sign that it's stable. In the other limit, if its carbon can also become graphite with no barrier, which may be too easy, the precursor alone first goes on depositing at 550 °C in rev-vdW-DF2. Near or below the simulated amounts of N*, DFT's layers rebuild the face or react, so their saturation is unsure, and a real face may go on reacting.", "rev-vdW-DF2": 0.0, "r²SCAN+rVV10": 0.0, "optB88-vdW": 0.0, "RPBE": 0.0}, {"member": "Mo(C6H6)2", "note": "The precursor's carbon has no sink in the model's main runs, so any that stays shuts the face, and limits the growth by assumption. A lack of deposition by the precursor alone, or a window's upper end, is therefore no sign that it's stable. In the other limit, if its carbon can also become graphite with no barrier, which may be too easy, the precursor alone first goes on depositing at 525 °C in rev-vdW-DF2.", "rev-vdW-DF2": 0.0, "r²SCAN+rVV10": 0.0, "optB88-vdW": 0.0, "RPBE": 0.0}, {"member": "Mo(CO)6", "note": "The precursor's carbon has no sink in the model's main runs, so any that stays shuts the face, and limits the growth by assumption. A lack of deposition by the precursor alone, or a window's upper end, is therefore no sign that it's stable. In the other limit, if its carbon can also become graphite with no barrier, which may be too easy, the precursor alone still stops up to 650 °C in rev-vdW-DF2. Other residues, or fragments that don't reach bare C, can still shut the face, so that is no sign of stability either.", "rev-vdW-DF2": 0.0, "r²SCAN+rVV10": 0.0, "optB88-vdW": 0.0, "RPBE": 0.0}, {"member": "Mo(N(CH3)2)4", "note": "Any metal from the precursor by itself grows at this compound face's rates, though it would soon cover the face, so such growth may be false. The precursor's carbon has no sink in the model's main runs, so any that stays shuts the face, and limits the growth by assumption. A lack of deposition by the precursor alone, or a window's upper end, is therefore no sign that it's stable. In the other limit, if its carbon can also become graphite with no barrier, which may be too easy, the precursor alone first goes on depositing at 50 °C in rev-vdW-DF2. Near or below the simulated amounts of N*, DFT's layers rebuild the face or react, so their saturation is unsure, and a real face may go on reacting.", "rev-vdW-DF2": 0.0, "r²SCAN+rVV10": 0.0, "optB88-vdW": 0.0, "RPBE": 0.0}, {"member": "Mo(PF3)6", "rev-vdW-DF2": 0.0, "r²SCAN+rVV10": 0.0, "optB88-vdW": 0.0, "RPBE": 0.0}, {"member": "MoBr4", "note": "At 325 °C rev-vdW-DF2 favours solid MoBr2 after MoBr4, by 0.11 eV an atom; and C after SiH3CH3, by 0.22 eV an atom. The model keeps such atoms on top, for another dose to remove, so a real film may be less pure, or that solid. Any metal from the precursor by itself grows at this compound face's rates, though it would soon cover the face, so such growth may be false. MoBr3 leaves as fast as its vapour pressure in the model allows at 400 °C in r²SCAN+rVV10. That rate is an upper bound, and the pressure can be several powers of ten off, so any etching, onset or end of growth there is unsure. Up to 400 °C the film is etched as MoBr3 in only some functionals (375 to 400 °C in RPBE), so that may be their error. At 375 °C that gas's vapour pressure is about 1e-4 Pa in rev-vdW-DF2, 1e-6 Pa in r²SCAN+rVV10, 1e-5 Pa in optB88-vdW and 1e7 Pa in RPBE. In rev-vdW-DF2 at 300 to 400 °C a dose converts or removes nearly all of the main solid in the one layer within reach, so with a deeper reach it might go on. Near or below the simulated amounts of Br*, DFT's layers rebuild the face or react, so their saturation is unsure, and a real face may go on reacting.", "RPBE": 0.0}, {"member": "MoCl4", "note": "With shared crowding, 25 K. At 350 °C rev-vdW-DF2 favours solid MoCl2 after MoCl4, by 0.08 eV an atom; and SiC after SiH3CH3, by 0.46 eV an atom. The model keeps such atoms on top, for another dose to remove, so a real film may be less pure, or that solid. In rev-vdW-DF2 at 250 to 400 °C a dose converts or removes nearly all of the main solid in the one layer within reach, so with a deeper reach it might go on. Near or below the simulated amounts of Cl*, DFT's layers rebuild the face or react, so their saturation is unsure, and a real face may go on reacting.", "RPBE": 0.0}, {"member": "MoCl5", "note": "MoCl4 leaves as fast as its vapour pressure in the model allows at 50 °C in optB88-vdW. That rate is an upper bound, and the pressure can be several powers of ten off, so any etching, onset or end of growth there is unsure. In rev-vdW-DF2 at 200 to 400 °C a dose converts or removes nearly all of the main solid in the one layer within reach, so with a deeper reach it might go on. Near or below the simulated amounts of Cl*, DFT's layers rebuild the face or react, so their saturation is unsure, and a real face may go on reacting.", "rev-vdW-DF2": 0.0, "r²SCAN+rVV10": 0.0, "optB88-vdW": 0.0, "RPBE": 0.0}, {"member": "MoF5", "note": "With shared crowding, 75 K. At 325 °C rev-vdW-DF2 favours solid SiC after SiH3CH3, by 0.44 eV an atom. The model keeps such atoms on top, for another dose to remove, so a real film may be less pure, or that solid. That rate is an upper bound, and the pressure can be several powers of ten off, so any etching, onset or end of growth there is unsure. At 225 °C in rev-vdW-DF2 the cycles don't settle, but swing, and their mean is given. Such swings need the model's uniform layer, and may not be real. In rev-vdW-DF2 at 200 to 400 °C a dose converts or removes nearly all of the main solid in the one layer within reach, so with a deeper reach it might go on. Near or below the simulated amounts of F*, DFT's layers rebuild the face or react, so their saturation is unsure, and a real face may go on reacting.", "RPBE": 0.0}, {"member": "MoF6", "note": "At 300 °C rev-vdW-DF2 favours solid SiC after SiH3CH3, by 0.41 eV an atom. The model keeps such atoms on top, for another dose to remove, so a real film may be less pure, or that solid. MoF4 leaves as fast as its vapour pressure in the model allows at 200 °C in r²SCAN+rVV10; 150 °C in optB88-vdW. That rate is an upper bound, and the pressure can be several powers of ten off, so any etching, onset or end of growth there is unsure. At 225 °C in rev-vdW-DF2; 325 °C in r²SCAN+rVV10 the cycles don't settle, but swing, and their mean is given. Such swings need the model's uniform layer, and may not be real. In rev-vdW-DF2 at 225 to 400 °C a dose converts or removes nearly all of the main solid in the one layer within reach, so with a deeper reach it might go on. Near or below the simulated amounts of F*, DFT's layers rebuild the face or react, so their saturation is unsure, and a real face may go on reacting.", "RPBE": 0.0}, {"member": "MoH2Cp2", "note": "Any metal from the precursor by itself grows at this compound face's rates, though it would soon cover the face, so such growth may be false. The precursor's carbon has no sink in the model's main runs, so any that stays shuts the face, and limits the growth by assumption. A lack of deposition by the precursor alone, or a window's upper end, is therefore no sign that it's stable. In the other limit, if its carbon can also become graphite with no barrier, which may be too easy, the precursor alone first goes on depositing at 450 °C in rev-vdW-DF2. Near or below the simulated amounts of Mo(Cp)*, DFT's layers rebuild the face or react, so their saturation is unsure, and a real face may go on reacting.", "rev-vdW-DF2": 0.0, "r²SCAN+rVV10": 0.0, "optB88-vdW": 0.0, "RPBE": 0.0}, {"member": "MoI4", "note": "Any metal from the precursor by itself grows at this compound face's rates, though it would soon cover the face, so such growth may be false. MoI3 leaves as fast as its vapour pressure in the model allows at 425 °C in r²SCAN+rVV10. That rate is an upper bound, and the pressure can be several powers of ten off, so any etching, onset or end of growth there is unsure. In rev-vdW-DF2 MoI4's dose is over 10,000 times its vapour pressure at 50 to 75 °C, so it would probably just condense there. The model doesn't let it, so any growth there may be false. Near or below the simulated amounts of I*, DFT's layers rebuild the face or react, so their saturation is unsure, and a real face may go on reacting.", "rev-vdW-DF2": 0.0, "r²SCAN+rVV10": 0.0, "optB88-vdW": 0.0, "RPBE": 0.0}, {"member": "MoO2Br2", "note": "MoOBr3 or SiO leaves as fast as its vapour pressure in the model allows at 550 to 650 °C in rev-vdW-DF2; 75 and 550 to 650 °C in optB88-vdW. That rate is an upper bound, and the pressure can be several powers of ten off, so any etching, onset or end of growth there is unsure. Near or below the simulated amounts of O*, DFT's layers rebuild the face or react, so their saturation is unsure, and a real face may go on reacting.", "rev-vdW-DF2": 0.0, "r²SCAN+rVV10": 0.0, "optB88-vdW": 0.0, "RPBE": 0.0}, {"member": "MoO2Cl2", "note": "SiO leaves as fast as its vapour pressure in the model allows at 550 to 650 °C in rev-vdW-DF2; 550 to 650 °C in optB88-vdW. That rate is an upper bound, and the pressure can be several powers of ten off, so any etching, onset or end of growth there is unsure. Near or below the simulated amounts of O*, DFT's layers rebuild the face or react, so their saturation is unsure, and a real face may go on reacting.", "rev-vdW-DF2": 0.0, "r²SCAN+rVV10": 0.0, "optB88-vdW": 0.0, "RPBE": 0.0}, {"member": "MoOCl4", "note": "SiO leaves as fast as its vapour pressure in the model allows at 550 to 650 °C in rev-vdW-DF2; 550 to 650 °C in optB88-vdW. That rate is an upper bound, and the pressure can be several powers of ten off, so any etching, onset or end of growth there is unsure. Up to 400 °C the film is etched as MoOCl3 in only some functionals (400 °C in rev-vdW-DF2; 150 to 400 °C in RPBE), so that may be their error. In rev-vdW-DF2 at 175 to 325 °C a dose converts or removes nearly all of the main solid in the one layer within reach, so with a deeper reach it might go on. Near or below the simulated amounts of Cl* and O*, DFT's layers rebuild the face or react, so their saturation is unsure, and a real face may go on reacting.", "rev-vdW-DF2": 0.0, "r²SCAN+rVV10": 0.0, "optB88-vdW": 0.0, "RPBE": 0.0}]}]}